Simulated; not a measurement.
{"material": "Fd-3m TiW(100) [bcc (100)] on Fd-3m Ge(100)", "family": "metals on semiconductors and insulators", "design": {"substrate": "Ge", "film": "TiW", "fit": 1}, "method": "One abrupt interface between two stoichiometric slabs in vacuum, at 0 K, with the film strained to the substrate. Indices are on the axes of each space group's standard setting. Each crystal was relaxed beforehand in r²SCAN+rVV10 in VASP. The learned potential PET-MAD ranked its faces and endings, and with D3 chose the arrangement, and but for magnetic metals and some other magnets set the film's thinning and inner displacements and each slab's far face, which DFT holds as they are. r²SCAN+rVV10 in our DFT code (PAW, 480 eV, dipole correction) relaxed up to 6 Å on each side of the interface, and the same atoms of each slab alone, for up to three pairs of endings. The values are those of the pair with the highest work of separation less the cost of its two cuts, which is the potential's less what the bare slabs gain in DFT. Band edges are those of the unstrained bulk crystals in HSE06, plus any spin–orbit shift from r²SCAN in VASP, lined up by the atoms' potentials in each slab's middle, and followed to the interface along any field there.", "check_against_measurements": {"summary": "The barriers were compared with published measurements on 249 pairs, whatever face was measured and with a pair's two barriers related by its measured gap, and were 0.45 eV off for electrons and 0.53 for holes (root mean square), with the largest misses on wide gaps. Their differences between two substrates under one metal beat predicting none, though for electrons only narrowly without the gaps of over 5 eV, but those between two metals on one substrate didn't: they were 0.44 eV off against 0.38, though 70% of those measured at 0.2 eV or more had the right sign. The works were compared with those of 62 pairs, mostly from liquid drops on ceramics or glass and then raised by 28% (the median by which the solid metals' calculated surface energies exceed their liquids' measured surface tensions), and were 0.76 J/m² too high on average, most of all on nitrides, SiC and diamond, and their differences were worse than predicting none (1.04 against 0.54 J/m²). The dipole is unchecked. Where two metals' barriers were calculated to differ by 0.65 eV or more, the measured difference was typically a third of that, so a ranking of metals is the calculation's, and may not hold in real contacts. The 25 electron barriers that were calculated at 0.6 eV or less, with 1.5 eV or more for holes, were 0.5 eV too low on average. About a fifth of the library was added after this comparison: most of its magnets, ordered alloys and semimetals, every crystal of over 24 atoms, and those with Pr, Nd or a noble gas. Eleven electron barriers with those metals, seven of them Cr's, were then 0.77 eV off, or 0.43 without Cr on BN, which was 2.2 eV too low. Three more were stopped unfinished.", "properties": {"electron barrier": {"bar": "missed, with an error in a change of substrate of 0.63 eV, against a bar of 0.40 and 1.31 for predicting no change", "least_change_taken_as_resolved": "0.65 eV"}, "hole barrier": {"bar": "missed, with an error in a change of substrate of 0.80 eV, against a bar of 0.40 and 1.71 for predicting no change", "least_change_taken_as_resolved": "0.8 eV"}}, "failed": {"a barrier's change between two metals on one substrate": "an error of 0.44 eV, against a bar of 0.40 and 0.38 for predicting no change", "work of separation": "an error in a change of 1.04 J/m², against a bar of 0.45 and 0.54 for predicting no change"}}, "known_limit": "Against measurements of liquid metals on crystals with a gap, this method's works of separation did worse than predicting no change. They are those of ideal, clean faces, and can be many times the measured ones, above all on diamond, SiC and nitrides. Our DFT code often warns that a k-mesh, which is shifted off Γ, lacks the crystal's symmetry. For 107 bulk crystals with that warning, the HSE06 gaps were within 0.1 eV of VASP's. Its effect on the slabs is untested.", "warnings": ["TiW is a small ordered cell, which stands for a crystal whose mixed atoms are usually disordered.", "Nothing tests how far the two crystals would react in time, or whether this interface could be grown. Other faces, endings or oxygen contents can give very different values."], "caution": "Some of these results are doubtful; see the notes after them.", "substrate": {"formula": "Ge", "space_group": "Fd-3m", "lattice_lengths_A": [5.658, 5.658, 5.658], "face": "(100)", "cells_in_the_ending": 1, "outer_planes_before_relaxing": "Ge, Ge at 1.4 Å, Ge at 2.8 Å", "hse06_gap_eV": 0.67, "r2scan_rvv10_gap_without_spin_orbit_coupling_eV": 0.44, "spin_orbit_coupling_included": true, "bare_ionisation_energy_eV": 4.46, "bare_electron_affinity_eV": 3.79}, "film": {"formula": "TiW", "space_group": "Fd-3m", "lattice_lengths_A": [6.341, 6.341, 6.341], "face": "(100)", "cells_in_the_ending": 1, "outer_planes_before_relaxing": "TiW, TiW at 1.6 Å", "on_the_relaxed_bare_face": "each element's outermost atom lies at a depth of 0.0 Å for Ti and 0.3 Å for W", "note": "The lattice lengths are the unstrained crystal's, and the bare levels the strained film's.", "bare_work_function_eV": 3.85}, "fit": "4 cells of TiW(100) on 5 of Ge(100), with [011] along [01-3], in 80.0 Å² and 154 atoms; the film is strained by −0.2% and −0.2% in the plane and +0.4% along its normal", "values": {"electron_barrier_eV": 0.72, "hole_barrier_eV": -0.05, "work_of_separation_J_per_m2": 3.4, "shortest_distance_across_A": 2.44, "interface_dipole_eV": -0.65}, "standard_errors": {"electron_barrier_eV": 0.2, "hole_barrier_eV": 0.2, "interface_dipole_eV": 0.2}, "definitions": {"electron_barrier_eV": "The substrate's conduction edge less the Fermi level.", "hole_barrier_eV": "The Fermi level less the substrate's valence edge.", "work_of_separation_J_per_m2": "The energy to part the interface into two relaxed slabs, with the film still strained.", "shortest_distance_across_A": "The shortest distance between an atom of the substrate and one of the film.", "interface_dipole_eV": "How far joining raises the film's levels against the substrate's, from where a common vacuum level puts them.", "standard_errors": "Rough allowances for tied endings, a field in a slab, charge in r²SCAN's bands or a semimetal's gap on the k-mesh. They aren't statistical, and leave out the method's own error."}, "search": ["the learned potential PET-MAD, with D3's dispersion, relaxed 32 placings, and has a work of separation of 3.58 J/m² for this one", "Ge ends, before relaxing and in one cell of its face, in Ge, Ge at 1.4 Å, Ge at 2.8 Å", "TiW ends, before relaxing and in one cell of its face, in TiW, TiW at 1.6 Å", "TiW's indices are on its ordered cell's axes, and its (100) is the (100) face of its parent bcc", "the far face of Ge, away from the interface, is capped with hydrogen, which the count of atoms includes"], "other_endings": [], "bonding": "shortest distance across 2.44 Å (Ti–Ge, the film's atom first); contacts within 1.17 times their covalent radii and 0.7 Å of both atoms' shortest: Ti–Ge 25.0 per nm² at 2.44–3.13 Å, W–Ge 22.5 per nm² at 2.53–3.15 Å", "structure": {"cell_A": [[4.001, 8.002, 0.0], [-8.002, 4.001, 0.0], [0.0, 0.0, 48.0]], "symbols": "Ge Ge Ge Ge Ge Ge Ge Ge Ge Ge Ge Ge Ge Ge Ge Ge H H Ge Ge Ge Ge Ge Ge Ge Ge Ge Ge Ge Ge Ge Ge Ge Ge H H Ge Ge Ge Ge Ge Ge Ge Ge Ge Ge Ge Ge Ge Ge Ge Ge H H Ge Ge Ge Ge Ge Ge Ge Ge Ge Ge Ge Ge Ge Ge Ge Ge H H Ge Ge Ge Ge Ge Ge Ge Ge Ge Ge Ge Ge Ge Ge Ge Ge H H Ti W Ti W Ti W Ti W Ti W Ti W Ti W Ti W Ti W Ti W Ti W Ti W Ti W Ti W Ti W Ti W Ti W Ti W Ti W Ti W Ti W Ti W Ti W Ti W Ti W Ti W Ti W Ti W Ti W Ti W Ti W Ti W", "substrate_atoms": 90, "positions_from_the_learned_potential_A": [[-4.0, 6.01, 7.8], [-4.0, 4.01, 9.18], [-2.0, 4.01, 10.59], [-2.0, 6.01, 12.01], [-4.0, 6.0, 13.42], [-4.0, 8.0, 14.84], [-2.0, 8.0, 16.25], [-2.0, 6.0, 17.67], [-4.0, 6.0, 19.08], [-4.0, 4.0, 20.5], [-2.0, 4.0, 21.91], [-2.0, 6.0, 23.32], [-3.93, 5.98, 24.78], [-3.47, 3.91, 26.14], [-0.63, 4.08, 28.72], [-1.45, 6.99, 28.83], [-2.81, 6.02, 6.85], [-5.19, 6.01, 6.86], [-4.0, 10.01, 7.8], [-4.0, 8.01, 9.18], [-2.0, 8.01, 10.59], [-2.0, 10.01, 12.01], [-4.0, 10.0, 13.42], [-4.0, 12.0, 14.84], [-6.0, 4.0, 16.25], [-2.0, 10.0, 17.67], [-4.0, 10.0, 19.08], [-4.0, 8.0, 20.5], [-2.0, 8.0, 21.91], [-2.0, 10.0, 23.32], [-4.03, 9.99, 24.71], [-3.84, 8.04, 26.2], [-1.98, 9.19, 27.61], [-3.52, 3.02, 28.68], [-2.81, 10.02, 6.85], [2.81, 6.01, 6.86], [0.01, 2.01, 7.8], [0.0, 0.01, 9.18], [-6.0, 4.01, 10.59], [-6.0, 6.01, 12.01], [-0.0, 2.0, 13.42], [-0.0, 4.0, 14.84], [-6.0, 8.0, 16.25], [-6.0, 6.0, 17.67], [0.0, 2.0, 19.08], [0.0, 0.0, 20.5], [-6.0, 4.0, 21.91], [-6.0, 6.0, 23.32], [-0.05, 2.03, 24.75], [3.84, 8.0, 26.1], [-5.93, 3.77, 27.21], [-4.58, 6.01, 28.75], [-6.81, 6.02, 6.85], [-1.19, 2.01, 6.86], [0.01, 6.01, 7.8], [0.0, 4.01, 9.18], [-6.0, 8.01, 10.59], [2.0, 6.01, 12.01], [-0.0, 6.0, 13.42], [-0.0, 8.0, 14.84], [2.0, 8.0, 16.25], [2.0, 6.0, 17.67], [0.0, 6.0, 19.08], [-0.0, 4.0, 20.5], [-6.0, 8.0, 21.91], [2.0, 6.0, 23.32], [-0.05, 6.02, 24.82], [-0.64, 4.01, 26.16], [-6.08, 7.55, 27.21], [2.49, 5.36, 28.75], [1.19, 6.02, 6.85], [-1.19, 6.01, 6.86], [-4.0, 2.01, 7.8], [0.0, 8.01, 9.18], [2.0, 8.01, 10.59], [-2.0, 2.0, 12.01], [-0.0, 10.0, 13.42], [-4.0, 4.0, 14.84], [-2.0, 4.0, 16.25], [-2.0, 2.0, 17.67], [-4.0, 2.0, 19.08], [-0.0, 8.0, 20.5], [2.0, 8.0, 21.91], [-2.0, 2.0, 23.32], [0.05, 9.97, 24.72], [-0.07, 8.05, 26.29], [1.96, 8.06, 27.87], [0.47, 1.04, 28.84], [-2.81, 2.02, 6.85], [-1.19, 10.01, 6.86], [-2.57, 10.09, 41.15], [0.43, 1.09, 40.89], [3.43, 7.09, 39.56], [-5.57, 4.09, 39.54], [0.43, 1.09, 37.96], [-2.57, 10.09, 37.93], [-5.57, 4.09, 36.35], [3.43, 7.09, 36.35], [-2.57, 10.09, 34.78], [0.44, 1.09, 34.78], [3.44, 7.09, 33.19], [-5.56, 4.09, 33.18], [0.45, 1.12, 31.61], [-2.55, 10.07, 31.61], [-5.59, 3.94, 29.97], [3.43, 7.14, 30.24], [1.43, 8.09, 41.15], [-3.57, 3.09, 40.89], [-0.57, 9.09, 39.56], [-1.57, 2.09, 39.54], [-3.57, 3.09, 37.96], [1.43, 8.09, 37.93], [-1.57, 2.09, 36.35], [-0.57, 9.09, 36.35], [1.43, 8.09, 34.78], [-3.57, 3.09, 34.78], [-0.57, 9.09, 33.18], [-1.57, 2.09, 33.19], [-3.56, 3.07, 31.59], [1.44, 8.09, 31.66], [-1.62, 1.94, 29.92], [-0.57, 9.07, 30.13], [-4.57, 6.09, 41.15], [2.43, 5.09, 40.89], [1.43, 3.09, 39.56], [-3.57, 8.09, 39.54], [2.43, 5.09, 37.96], [-4.57, 6.09, 37.93], [-3.57, 8.09, 36.35], [1.43, 3.09, 36.35], [-4.57, 6.09, 34.77], [2.43, 5.08, 34.78], [1.44, 3.1, 33.14], [-3.58, 8.08, 33.17], [2.44, 5.09, 31.58], [-4.58, 6.1, 31.56], [-3.49, 8.19, 29.83], [1.44, 3.15, 29.98], [-0.57, 4.09, 41.15], [-1.57, 7.09, 40.89], [-2.57, 5.09, 39.56], [0.43, 6.09, 39.54], [-1.57, 7.09, 37.96], [-0.57, 4.09, 37.93], [0.43, 6.09, 36.35], [-2.57, 5.09, 36.35], [-0.57, 4.09, 34.77], [-1.58, 7.08, 34.78], [-2.59, 5.09, 33.15], [0.43, 6.08, 33.19], [-1.59, 7.09, 31.6], [-0.57, 4.08, 31.59], [0.49, 6.17, 30.07], [-2.6, 5.07, 30.08]], "relaxed_positions_A": [[-4.0, 6.01, 7.8], [-4.0, 4.01, 9.18], [-2.0, 4.01, 10.59], [-2.0, 6.01, 12.01], [-4.0, 6.0, 13.42], [-4.0, 8.0, 14.84], [-2.0, 8.0, 16.25], [-2.0, 6.0, 17.67], [-4.0, 6.0, 19.08], [-4.0, 4.0, 20.5], [-2.0, 4.0, 21.91], [-2.0, 6.0, 23.32], [-3.96, 5.86, 24.73], [-3.32, 3.91, 26.15], [-0.7, 4.24, 28.71], [-1.5, 6.97, 28.91], [-2.81, 6.02, 6.85], [-5.19, 6.01, 6.86], [-4.0, 10.01, 7.8], [-4.0, 8.01, 9.18], [-2.0, 8.01, 10.59], [-2.0, 10.01, 12.01], [-4.0, 10.0, 13.42], [-4.0, 12.0, 14.84], [-6.0, 4.0, 16.25], [-2.0, 10.0, 17.67], [-4.0, 10.0, 19.08], [-4.0, 8.0, 20.5], [-2.0, 8.0, 21.91], [-2.0, 10.0, 23.32], [-4.02, 10.09, 24.7], [-3.95, 7.98, 25.89], [-2.02, 8.55, 27.22], [-3.78, 3.26, 28.56], [-2.81, 10.02, 6.85], [2.81, 6.01, 6.86], [0.01, 2.01, 7.8], [0.0, 0.01, 9.18], [-6.0, 4.01, 10.59], [-6.0, 6.01, 12.01], [0.0, 2.0, 13.42], [0.0, 4.0, 14.84], [-6.0, 8.0, 16.25], [-6.0, 6.0, 17.67], [0.0, 2.0, 19.08], [0.0, 0.0, 20.5], [-6.0, 4.0, 21.91], [-6.0, 6.0, 23.32], [-0.03, 1.98, 24.84], [3.93, 7.96, 26.35], [-6.57, 2.75, 28.23], [-4.6, 6.08, 28.84], [-6.81, 6.02, 6.85], [-1.19, 2.01, 6.86], [0.01, 6.01, 7.8], [0.0, 4.01, 9.18], [-6.0, 8.01, 10.59], [2.0, 6.01, 12.01], [0.0, 6.0, 13.42], [0.0, 8.0, 14.84], [2.0, 8.0, 16.25], [2.0, 6.0, 17.67], [0.0, 6.0, 19.08], [0.0, 4.0, 20.5], [-6.0, 8.0, 21.91], [2.0, 6.0, 23.32], [-0.04, 5.96, 24.8], [-0.74, 4.0, 26.18], [-5.94, 7.5, 27.26], [2.41, 5.43, 28.71], [1.19, 6.02, 6.85], [-1.19, 6.01, 6.86], [-4.0, 2.01, 7.8], [0.0, 8.01, 9.18], [2.0, 8.01, 10.59], [-2.0, 2.0, 12.01], [0.0, 10.0, 13.42], [-4.0, 4.0, 14.84], [-2.0, 4.0, 16.25], [-2.0, 2.0, 17.67], [-4.0, 2.0, 19.08], [0.0, 8.0, 20.5], [2.0, 8.0, 21.91], [-2.0, 2.0, 23.32], [0.06, 10.03, 24.71], [0.1, 8.04, 26.12], [1.89, 8.03, 27.9], [0.36, 1.28, 28.8], [-2.81, 2.02, 6.85], [-1.19, 10.01, 6.86], [-2.64, 10.2, 41.19], [0.36, 1.2, 40.94], [3.37, 7.2, 39.6], [-5.64, 4.2, 39.58], [0.36, 1.2, 38.01], [-2.64, 10.2, 37.97], [-5.64, 4.2, 36.39], [3.36, 7.2, 36.39], [-2.64, 10.2, 34.85], [0.36, 1.2, 34.85], [3.38, 7.2, 33.21], [-5.65, 4.22, 33.24], [0.32, 1.27, 31.64], [-2.64, 10.19, 31.66], [-5.7, 4.19, 30.2], [3.41, 7.24, 30.21], [1.36, 8.2, 41.19], [-3.64, 3.2, 40.94], [-0.64, 9.2, 39.6], [-1.64, 2.2, 39.58], [-3.64, 3.2, 38.01], [1.36, 8.2, 37.97], [-1.64, 2.2, 36.39], [-0.64, 9.2, 36.39], [1.36, 8.2, 34.84], [-3.64, 3.2, 34.85], [-0.67, 9.2, 33.19], [-1.65, 2.21, 33.22], [-3.65, 3.18, 31.64], [1.35, 8.22, 31.71], [-1.81, 2.07, 29.89], [-0.62, 9.21, 30.16], [-4.64, 6.2, 41.19], [2.36, 5.2, 40.94], [1.37, 3.2, 39.6], [-3.64, 8.2, 39.58], [2.36, 5.2, 38.01], [-4.64, 6.2, 37.97], [-3.64, 8.2, 36.39], [1.36, 3.2, 36.39], [-4.64, 6.21, 34.82], [2.36, 5.2, 34.84], [1.36, 3.22, 33.2], [-3.65, 8.2, 33.21], [2.38, 5.2, 31.59], [-4.65, 6.24, 31.67], [-3.55, 8.28, 29.88], [1.36, 3.27, 30.08], [-0.64, 4.2, 41.19], [-1.64, 7.2, 40.94], [-2.64, 5.2, 39.6], [0.36, 6.2, 39.58], [-1.64, 7.2, 38.01], [-0.64, 4.2, 37.97], [0.36, 6.2, 36.39], [-2.64, 5.2, 36.39], [-0.64, 4.21, 34.82], [-1.64, 7.2, 34.85], [-2.65, 5.2, 33.24], [0.36, 6.2, 33.24], [-1.65, 7.18, 31.65], [-0.64, 4.19, 31.66], [0.48, 6.28, 30.16], [-2.66, 5.14, 30.22]], "largest_force_eV_per_A": 0.079}, "notes_on_the_results": {"warnings": ["The Fermi level has reached r²SCAN's own valence band, whose carriers hold it back, so the barriers are less sure. The edges are read just behind the relaxed atoms.", "A negative barrier's size isn't reliable, since the edges were corrected after the charge had settled, and the k-mesh misses the band's extremum. It means that there is little or no barrier, and that the other is about the gap.", "The joined cell has rearranged, moving an atom of Ge in Ge by 2.6 Å, and another search could end elsewhere.", "Alone, the slab of Ge has rearranged, moving an atom of Ge by 1.2 Å. Its bare levels are that slab's, and the work is measured against it."]}, "run_times": ["structure search with the learned potential PET-MAD and D3 (154 atoms): 234 s on 16 vCPUs (AMD EPYC).", "r²SCAN+rVV10 potentials and edges of a bulk crystal in our DFT code (2 atoms): 3 s on 16 vCPUs (AMD EPYC).", "HSE06 band edges of a bulk crystal in our DFT code (2 atoms): 4 s on 16 vCPUs (AMD EPYC).", "r²SCAN+rVV10 relaxation of a slab in our DFT code, 3 runs (64 to 154 atoms): 96 to 902 s each on 16 vCPUs (AMD EPYC, Intel Xeon).", "r²SCAN+rVV10 single point of a slab in our DFT code (154 atoms): 363 s on 60 vCPUs (Intel Xeon).", "r²SCAN+rVV10 single point of a slab in our DFT code, 2 runs (64 to 90 atoms): 100 to 112 s each on 16 vCPUs (AMD EPYC, Intel Xeon)."]}